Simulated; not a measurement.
{"material": "P-4m2 AlGaAs₂(112) [zincblende (110)] on F-43m BP(110)", "family": "junctions of semiconductors and insulators", "design": {"substrate": "BP", "film": "AlGaAs2", "fit": 1}, "method": "One abrupt interface between two stoichiometric slabs in vacuum, at 0 K, with the film strained to the substrate. Indices are on the axes of each space group's standard setting. Each crystal was relaxed beforehand in r²SCAN+rVV10 in VASP. The learned potential PET-MAD ranked its faces and endings, and with D3 chose the arrangement, and but for magnetic metals and some other magnets set the film's thinning and inner displacements and each slab's far face, which DFT holds as they are. r²SCAN+rVV10 in our DFT code (PAW, 480 eV, dipole correction) relaxed up to 6 Å on each side of the interface, and the same atoms of each slab alone, for up to three pairs of endings. The values are those of the pair with the highest work of separation less the cost of its two cuts, which is the potential's less what the bare slabs gain in DFT. Band edges are those of the unstrained bulk crystals in HSE06, plus any spin–orbit shift from r²SCAN in VASP, lined up by the atoms' potentials in each slab's middle, and followed to the interface along any field there.", "check_against_measurements": {"summary": "The valence offsets were compared with published measurements on 103 pairs, whatever face was measured, and the conduction offsets on 40, many of them derived from measured gaps. They were 0.91 and 0.93 eV off (root mean square). Half of the valence offsets were within 0.38 eV, but 19 missed by over 1 eV, and the worst by 3.9 eV. Sorted afterwards, those with a face that is said to be made neutral by a partly filled plane, or with a warning of a field, did no better than predicting no change, and those with a gap of over 6 eV were about 1.2 eV off. The work and the dipole are unchecked. About a fifth of the library was added after this comparison: most of its magnets, ordered alloys and semimetals, every crystal of over 24 atoms, and those with Pr, Nd or a noble gas.", "properties": {"valence offset": {"bar": "missed, with a mean error in a change of 0.92 eV, against a bar of 0.35 and 1.76 for predicting no change", "least_change_taken_as_resolved": "0.95 eV"}, "conduction offset": {"bar": "missed, with a mean error in a change of 0.70 eV, against a bar of 0.35 and 1.42 for predicting no change", "least_change_taken_as_resolved": "0.95 eV"}}}, "known_limit": "Our DFT code often warns that a k-mesh, which is shifted off Γ, lacks the crystal's symmetry. For 107 bulk crystals with that warning, the HSE06 gaps were within 0.1 eV of VASP's. Its effect on the slabs is untested.", "warnings": ["AlGaAs₂ is a small ordered cell, which stands for a crystal whose mixed atoms are usually disordered. Its gap and band edges may differ from a random one's by a few tenths of an eV.", "Nothing tests how far the two crystals would react in time, or whether this interface could be grown. Other faces, endings or oxygen contents can give very different values."], "substrate": {"formula": "BP", "space_group": "F-43m", "lattice_lengths_A": [4.527, 4.527, 4.527], "face": "(110)", "cells_in_the_ending": 1, "outer_planes_before_relaxing": "BP, BP at 1.6 Å", "on_the_relaxed_bare_face": "each element's outermost atom lies at a depth of 0.0 Å for P and 0.5 Å for B", "hse06_gap_eV": 1.95, "r2scan_rvv10_gap_without_spin_orbit_coupling_eV": 1.38, "spin_orbit_coupling_included": false, "bare_ionisation_energy_eV": 6.09, "bare_electron_affinity_eV": 4.14}, "film": {"formula": "AlGaAs2", "space_group": "P-4m2", "lattice_lengths_A": [3.996, 3.996, 5.672], "face": "(112)", "cells_in_the_ending": 1, "outer_planes_before_relaxing": "AlGaAs₂, AlGaAs₂ at 2.0 Å", "on_the_relaxed_bare_face": "each element's outermost atom lies at a depth of 0.0 Å for As, 0.7 Å for Al and 0.7 Å for Ga", "note": "The lattice lengths are the unstrained crystal's, and the bare levels the strained film's.", "hse06_gap_eV": 1.75, "r2scan_rvv10_gap_without_spin_orbit_coupling_eV": 1.46, "spin_orbit_coupling_included": true, "bare_ionisation_energy_eV": 5.39, "bare_electron_affinity_eV": 3.64}, "fit": "1 cell of AlGaAs₂(112) on 3 of BP(110), with [1-10] along [1-1-2], in 43.5 Å² and 128 atoms; the film is strained by −1.9% and −2.1% in the plane and +1.3% along its normal", "values": {"valence_offset_eV": -0.3, "conduction_offset_eV": -0.5, "work_of_separation_J_per_m2": 1.6, "shortest_distance_across_A": 2.07, "interface_dipole_eV": -1.0, "alignment": "staggered (type II), with the lower conduction edge in AlGaAs₂ and the higher valence edge in BP"}, "standard_errors": {}, "definitions": {"valence_offset_eV": "The film's valence edge less the substrate's.", "conduction_offset_eV": "The film's conduction edge less the substrate's.", "work_of_separation_J_per_m2": "The energy to part the interface into two relaxed slabs, with the film still strained.", "shortest_distance_across_A": "The shortest distance between an atom of the substrate and one of the film.", "interface_dipole_eV": "How far joining raises the film's levels against the substrate's, from where a common vacuum level puts them."}, "search": ["the learned potential PET-MAD, with D3's dispersion, relaxed 32 placings, and has a work of separation of 1.59 J/m² for this one", "BP ends, before relaxing and in one cell of its face, in BP, BP at 1.6 Å", "AlGaAs₂ ends, before relaxing and in one cell of its face, in AlGaAs₂, AlGaAs₂ at 2.0 Å", "AlGaAs₂'s indices are on its ordered cell's axes, and its (112) is the (110) face of its parent zincblende"], "other_endings": [], "bonding": "shortest distance across 2.07 Å (As–B, the film's atom first); contacts within 1.17 times their covalent radii and 0.7 Å of both atoms' shortest: As–B 4.6 per nm² at 2.07–2.27 Å, Al–B 2.3 per nm² at 2.17 Å, Ga–P 2.3 per nm² at 2.28 Å, As–P 2.3 per nm² at 2.44 Å, Al–P 2.3 per nm² at 2.52 Å", "structure": {"cell_A": [[3.201, 4.527, 0.0], [-6.402, 4.527, 0.0], [0.0, 0.0, 57.6]], "symbols": "B P B P B P B P B P B P B P B P B P B P B P B P B P B P B P B P B P B P B P B P B P B P B P B P B P B P B P B P B P B P B P B P B P B P B P B P B P B P B P B P B P B P As Ga Al As As Ga Al As As Ga Al As As Ga Al As As Ga Al As As Ga Al As As Ga Al As As Ga Al As As Ga Al As As Ga Al As As Ga Al As", "substrate_atoms": 84, "positions_from_the_learned_potential_A": [[-1.6, 6.56, 7.66], [-3.2, 5.61, 7.19], [-3.2, 4.53, 8.91], [-4.8, 3.43, 8.94], [-1.6, 6.79, 10.55], [-3.2, 5.66, 10.53], [-3.2, 4.53, 12.14], [-1.6, 7.92, 12.14], [-1.6, 6.79, 13.74], [-3.2, 5.66, 13.74], [-3.2, 4.53, 15.34], [-4.8, 3.4, 15.34], [-1.6, 6.79, 16.94], [-3.2, 5.66, 16.94], [-3.2, 4.53, 18.54], [-4.8, 3.4, 18.54], [-1.6, 6.79, 20.14], [-3.2, 5.66, 20.14], [-3.2, 4.53, 21.74], [-4.8, 3.4, 21.74], [-1.6, 6.78, 23.34], [-3.2, 5.65, 23.36], [-3.22, 4.52, 24.97], [-1.61, 7.91, 24.94], [-1.64, 6.79, 26.53], [-3.2, 5.61, 26.61], [-3.23, 4.34, 28.2], [-1.64, 7.84, 28.21], [-4.8, 6.56, 7.66], [0.0, 1.09, 7.19], [0.0, 0.0, 8.91], [1.6, 3.43, 8.94], [-4.8, 6.79, 10.55], [0.0, 1.13, 10.53], [0.0, 0.0, 12.14], [1.6, 3.4, 12.14], [1.6, 2.26, 13.74], [-0.0, 1.13, 13.74], [0.0, 0.0, 15.34], [1.6, 3.4, 15.34], [1.6, 2.26, 16.94], [-0.0, 1.13, 16.94], [0.0, 0.0, 18.54], [1.6, 3.4, 18.54], [1.6, 2.26, 20.14], [-0.0, 1.13, 20.14], [0.0, 0.0, 21.74], [1.6, 3.4, 21.74], [-4.8, 6.79, 23.34], [0.0, 1.14, 23.34], [-6.39, 4.53, 24.92], [1.61, 3.4, 24.95], [1.62, 2.29, 26.57], [0.04, 1.15, 26.51], [-0.02, 0.09, 28.13], [1.58, 3.57, 28.1], [-1.6, 2.03, 7.66], [0.0, 5.61, 7.19], [0.0, 4.53, 8.91], [-1.6, 3.43, 8.94], [-1.6, 2.26, 10.55], [0.0, 5.66, 10.53], [-0.0, 4.53, 12.14], [-1.6, 3.4, 12.14], [-1.6, 2.26, 13.74], [-0.0, 5.66, 13.74], [-0.0, 4.53, 15.34], [-1.6, 3.4, 15.34], [-1.6, 2.26, 16.94], [-0.0, 5.66, 16.94], [-0.0, 4.53, 18.54], [-1.6, 3.4, 18.54], [-1.6, 2.26, 20.14], [-0.0, 5.66, 20.14], [-0.0, 4.53, 21.74], [-1.6, 3.4, 21.74], [-1.6, 2.26, 23.33], [-0.0, 5.66, 23.34], [-0.0, 4.53, 24.93], [-1.6, 3.4, 24.93], [-1.58, 2.22, 26.48], [-0.03, 5.68, 26.52], [-0.06, 4.61, 28.11], [-1.5, 3.32, 28.08], [-0.5, 2.5, 50.41], [-1.38, 4.6, 49.69], [-4.61, 6.87, 49.72], [-3.67, 4.78, 50.39], [-3.56, 8.32, 48.1], [-1.14, 1.57, 48.21], [-4.35, 3.85, 48.23], [-0.36, 6.08, 48.09], [-3.57, 4.9, 46.12], [-4.36, 7.2, 46.08], [-1.15, 4.95, 46.07], [-0.38, 2.66, 46.11], [-0.34, 6.06, 44.07], [-4.35, 3.82, 44.07], [-1.13, 1.56, 44.07], [-3.57, 8.33, 44.07], [-0.35, 2.67, 42.04], [-1.15, 4.95, 42.05], [-4.34, 7.23, 42.04], [-3.57, 4.94, 42.05], [-3.56, 8.33, 40.01], [-1.16, 1.56, 40.02], [-4.34, 3.84, 40.01], [-0.38, 6.07, 40.02], [-3.56, 4.94, 37.98], [-4.36, 7.23, 37.99], [-1.15, 4.97, 37.99], [-0.38, 2.68, 37.99], [-0.37, 6.08, 35.96], [-4.37, 3.84, 35.96], [-1.16, 1.58, 35.96], [-3.59, 8.35, 35.96], [-0.34, 2.7, 33.91], [-1.21, 4.96, 33.94], [-4.33, 7.24, 33.96], [-3.62, 4.95, 33.95], [-3.57, 8.26, 31.9], [-1.22, 1.45, 32.01], [-4.29, 3.84, 31.9], [-0.36, 6.09, 31.95], [-3.25, 5.14, 30.09], [1.69, 2.49, 30.1], [-0.99, 5.87, 29.62], [-0.59, 1.68, 29.61]], "relaxed_positions_A": [[-1.6, 6.56, 7.66], [-3.2, 5.61, 7.19], [-3.2, 4.53, 8.91], [-4.8, 3.43, 8.94], [-1.6, 6.79, 10.55], [-3.2, 5.66, 10.53], [-3.2, 4.53, 12.14], [-1.6, 7.92, 12.14], [-1.6, 6.79, 13.74], [-3.2, 5.66, 13.74], [-3.2, 4.53, 15.34], [-4.8, 3.4, 15.34], [-1.6, 6.79, 16.94], [-3.2, 5.66, 16.94], [-3.2, 4.53, 18.54], [-4.8, 3.4, 18.54], [-1.6, 6.79, 20.14], [-3.2, 5.66, 20.14], [-3.2, 4.53, 21.74], [-4.8, 3.4, 21.74], [-1.6, 6.78, 23.34], [-3.2, 5.65, 23.36], [-3.21, 4.51, 24.97], [-1.61, 7.91, 24.95], [-1.64, 6.79, 26.54], [-3.2, 5.61, 26.61], [-3.21, 4.34, 28.2], [-1.63, 7.85, 28.21], [-4.8, 6.56, 7.66], [0.0, 1.09, 7.19], [0.0, 0.0, 8.91], [1.6, 3.43, 8.94], [-4.8, 6.79, 10.55], [0.0, 1.13, 10.53], [0.0, 0.0, 12.14], [1.6, 3.4, 12.14], [1.6, 2.26, 13.74], [0.0, 1.13, 13.74], [0.0, 0.0, 15.34], [1.6, 3.4, 15.34], [1.6, 2.26, 16.94], [0.0, 1.13, 16.94], [0.0, 0.0, 18.54], [1.6, 3.4, 18.54], [1.6, 2.26, 20.14], [0.0, 1.13, 20.14], [0.0, 0.0, 21.74], [1.6, 3.4, 21.74], [-4.8, 6.8, 23.35], [0.0, 1.14, 23.34], [-6.39, 4.53, 24.93], [1.62, 3.4, 24.95], [1.62, 2.29, 26.58], [0.04, 1.15, 26.52], [-0.01, 0.09, 28.15], [1.59, 3.57, 28.12], [-1.6, 2.03, 7.66], [0.0, 5.61, 7.19], [0.0, 4.53, 8.91], [-1.6, 3.43, 8.94], [-1.6, 2.26, 10.55], [0.0, 5.66, 10.53], [0.0, 4.53, 12.14], [-1.6, 3.4, 12.14], [-1.6, 2.26, 13.74], [0.0, 5.66, 13.74], [0.0, 4.53, 15.34], [-1.6, 3.4, 15.34], [-1.6, 2.26, 16.94], [0.0, 5.66, 16.94], [0.0, 4.53, 18.54], [-1.6, 3.4, 18.54], [-1.6, 2.26, 20.14], [0.0, 5.66, 20.14], [0.0, 4.53, 21.74], [-1.6, 3.4, 21.74], [-1.6, 2.26, 23.34], [0.0, 5.66, 23.34], [-0.0, 4.53, 24.94], [-1.6, 3.4, 24.93], [-1.58, 2.23, 26.49], [-0.03, 5.68, 26.52], [-0.05, 4.61, 28.13], [-1.5, 3.33, 28.08], [-0.52, 2.51, 50.45], [-1.41, 4.61, 49.74], [-4.63, 6.88, 49.76], [-3.69, 4.78, 50.44], [-3.58, 8.33, 48.14], [-1.16, 1.58, 48.25], [-4.37, 3.85, 48.27], [-0.39, 6.09, 48.13], [-3.59, 4.91, 46.17], [-4.38, 7.21, 46.12], [-1.17, 4.96, 46.11], [-0.4, 2.67, 46.16], [-0.37, 6.07, 44.11], [-4.37, 3.83, 44.12], [-1.15, 1.57, 44.11], [-3.59, 8.34, 44.12], [-0.37, 2.68, 42.08], [-1.17, 4.96, 42.09], [-4.36, 7.24, 42.08], [-3.6, 4.95, 42.09], [-3.58, 8.34, 40.05], [-1.18, 1.57, 40.06], [-4.37, 3.84, 40.06], [-0.4, 6.08, 40.06], [-3.59, 4.95, 38.03], [-4.39, 7.23, 38.03], [-1.17, 4.98, 38.03], [-0.41, 2.69, 38.03], [-0.39, 6.09, 36.0], [-4.39, 3.84, 36.01], [-1.18, 1.59, 36.0], [-3.61, 8.35, 36.01], [-0.36, 2.7, 33.95], [-1.24, 4.96, 33.98], [-4.35, 7.24, 33.99], [-3.65, 4.95, 33.98], [-3.59, 8.26, 31.93], [-1.23, 1.45, 32.05], [-4.31, 3.85, 31.9], [-0.38, 6.1, 32.01], [-3.24, 5.15, 30.1], [1.66, 2.48, 30.12], [-0.95, 5.89, 29.65], [-0.62, 1.68, 29.65]], "largest_force_eV_per_A": 0.014}, "run_times": ["structure search with the learned potential PET-MAD and D3 (128 atoms): 378 s on 16 vCPUs (AMD EPYC).", "r²SCAN+rVV10 potentials and edges of a bulk crystal in our DFT code, 2 runs (2 to 4 atoms): 6 to 7 s each on 16 vCPUs (Intel Xeon).", "HSE06 band edges of a bulk crystal in our DFT code, 2 runs (2 to 4 atoms): 7 to 9 s each on 16 vCPUs (AMD EPYC, Intel Xeon).", "r²SCAN+rVV10 relaxation of a slab in our DFT code, 3 runs (44 to 128 atoms): 35 to 164 s each on 16 vCPUs (AMD EPYC).", "r²SCAN+rVV10 single point of a slab in our DFT code, 3 runs (44 to 128 atoms): 29 to 95 s each on 16 vCPUs (AMD EPYC)."]}